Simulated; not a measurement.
{"subject": "A substitution in water: the Si–O bond of Si(OSiH₃)₃–OH, attacked in water by water, helped by H₂PO₄⁻, with 3 further water molecules", "context": "The cluster is a free molecule that stands for one site of SiO₂, with no lattice to hold it. The etchant is met in phosphate buffers. Clusters and etchants are crossed systematically, so this needn't be a workable etch, and one step's rate isn't a film's etch rate.", "cluster_smiles": "[SiH3]O[Si:1](O[SiH3])(O[SiH3])[OH:2]", "etchant_smiles": "[OH2:3].[O-]P(O)(O)=O", "numbered_atoms": "1 is the centre, 2 leaves it, and 3 or an atom like it attacks. Protons on N, O, S and halogens are free to move, so the names are of the starting forms.", "total_charge": -1, "method": {"search": "A learned potential (OrbMol-v2), with a correction for the solvent that we fitted to DFT, searched at random for the complexes, intermediates and saddles, with protons passing directly or by way of the other molecules. It kept only paths on which the named etchant breaks the named bond, though a water may bind the centre too, and which leave the cluster's other bonds whole. So an attack by another of the molecules, on another bond or on a capping group may be faster. Most of that search ran on a quicker network that we taught to copy the potential, which then refined the lowest. All structures are closed shells, so no path by way of radicals, or of the solid's own electrons and holes, was searched.", "structures_and_vibrations": "B3LYP-D4 in PySCF, in a C-PCM continuum of water with SMD's radii (but at least 2 Å for metals), then converged the lowest candidates, followed each saddle downhill to both its ends by relaxations in short steps, and gave the vibrations, by differences of its forces. Its basis is def2-SVP on H to F, and def2-TZVP on heavier atoms without the main groups' f functions, with diffuse functions on N, chalcogens and halogens. Every structure, vibration and energy here is from DFT or beyond. ", "energies": "Final energies are single points by PySCF, in the def2-TZVPD basis with density fitting, in SMD's continuum of water at 25 °C, with SMD18's radii for Br and I and at least 2 Å for each metal. Elements past Kr have def2's scalar-relativistic core potentials, and there is no other relativity, no spin–orbit coupling and no counterpoise correction. The second continuum is C-PCM, with 1.2 times the van der Waals radii (1.32 Å for H, and at least 2.4 Å for metals) and no surface tensions. The values in a vacuum are on the same structures. There most ions with two or more negative charges don't bind their last electrons, which only the basis holds in.", "charges_and_bond_orders": "Charges, Wiberg's bond orders (both in intrinsic atomic orbitals) and frontier levels are ωB97M-V's in SMD. Atoms are numbered by their lines in that point's own structure, and angles are in degrees.", "free_energies": "A free energy adds to each method's energy the zero-point and thermal terms of a rigid rotor and harmonic oscillator, with Grimme's free-rotor entropy for soft modes, at 1 mol/L. Each state is the lowest arrangement that was found for it, with no symmetry number or entropy of conformers, so values are for one bond. Changes of conformer and of hydrogen bonds, the moves of protons away from an intermediate's centre or within the reactants' and products' complexes, and a metal's uptake of water are all taken to be fast.", "barriers_and_rates": "The barrier is the largest rise in free energy along the path, from the separate reactants, their complex, or any intermediate that is reached before that rise's top. B3LYP-D4, with estimated thermal terms, judges which minima off the path are so reached. But where such a minimum seemed deep enough to raise the barrier, and its way in lay within about 30 kJ/mol of that top, ωB97M-V at 25 °C settles it for all methods. Every method's barrier is along the path that is lowest by ωB97M-V, which needn't be its own lowest. Rates are Eyring's, with no tunnelling or recrossing. The continuum is that of pure water at 25 °C at every temperature, which is a rough stand-in for a hot or concentrated bath, and its own entropy is counted in the energy. Bringing molecules together costs a gas's entropy here, so a barrier from the separate reactants probably grows too fast with temperature, by roughly 15 kJ/mol in 100 K, and these rates give no reliable activation energy."}, "known_errors": "These calculations missed their check against measurements, in every method. On 31 measured rates of molecules in water, ωB97M-V's barriers are 13 kJ/mol (17%) off on average, which is over a hundredfold in rate. It orders 49 of 53 clearly different pairs of molecules' rates rightly, but its differences are about as far off as the measured ones are large. Against 19 etch rates of Si, Ge and their compounds, each taken as one site's barrier, it's 27 kJ/mol (30%) off, and orders only 16 of 21 clear pairs rightly, so it doesn't predict selectivities. Its 22 activation energies are 30 kJ/mol (51%) too low on average. No molecule tested an oxidation, fluoride's attack on Si, or any bond of Si or Ge but Si–O, and nothing tested HfO₂, ZrO₂, a low-k film or any III–V compound but AlN. For Si–O bonds, ωB97M-V's barriers are 13 kJ/mol (19%) too high on average for four methylsiloxanes with H₃O⁺ and OH⁻, but 30 (30%) too low against six etch rates of silica. Water's own path also runs in such a bath, so a barrier above water's doesn't mean that this etchant slows the step. In our own tests, three new searches in place of the one, with an earlier and less thorough way of following them up, moved 102 barriers by 4 kJ/mol (6%) on average, 13 of them by over 10, and by at most 26. Converging and vibrating the structures again in a triple-zeta basis on every atom moved 21 smaller cases' barriers by 1.2 kJ/mol (1.4%) on average, and by at most 4. The forces leave out the grid's response. Adding it, on a finer grid, moved 34 structures' free energies by 0.3 kJ/mol on average (0.4% of a typical barrier), and by at most 3.", "separate_reactants": {"about": "The zero of every level is the cluster alone at 1 mol/L, and the etchant together with its waters at 1 mol/L, each in the continuum.", "cluster": {"centre": "Si2", "centre's_charge": 1.96, "centre's_neighbours": [{"atoms": "Si2–O1", "group": "OH, which leaves", "length_ang": 1.63, "bond_order": 0.76, "charge": -0.91, "hydrogen_bonds_accepted": 0}, {"atoms": "Si2–O3", "group": "O(Si)", "length_ang": 1.622, "bond_order": 0.72, "charge": -1.02, "hydrogen_bonds_accepted": 0, "angle_from_the_leaving_atom": 111}, {"atoms": "Si2–O5", "group": "O(Si)", "length_ang": 1.616, "bond_order": 0.73, "charge": -1.02, "hydrogen_bonds_accepted": 0, "angle_from_the_leaving_atom": 106}, {"atoms": "Si2–O7", "group": "O(Si)", "length_ang": 1.622, "bond_order": 0.72, "charge": -1.02, "hydrogen_bonds_accepted": 0, "angle_from_the_leaving_atom": 111}], "highest_filled_eV": -11.045, "lowest_empty_eV": 0.694}, "etchant_with_its_waters": {"molecules": "H₂PO₄⁻ + 4 H₂O", "highest_filled_eV": -10.223}}, "mechanism": "associative: the centre takes a new group, and the bond breaks afterwards", "lowest_path_found": [{"point": "the reactants' complex", "molecules": "Si₄H₁₀O₄ + H₂PO₄⁻ + 4 H₂O", "free_energy_at_25_C_kJ_per_mol": {"PBE0-D3(BJ)": 12.2, "r²SCAN-D4": 12.6, "LC-ωPBE-D3(BJ)": 14.6, "ωB97M-V in C-PCM": 18.0}, "energy_without_thermal_terms_by_ωB97M-V_kJ_per_mol": -43.0, "centre": "Si3", "centre's_charge": 1.93, "centre's_neighbours": [{"atoms": "Si3–O8", "group": "OH, which leaves", "length_ang": 1.621, "bond_order": 0.78, "charge": -0.92, "hydrogen_bonds_accepted": 1}, {"atoms": "Si3–O2", "group": "O(Si)", "length_ang": 1.618, "bond_order": 0.74, "charge": -1.01, "hydrogen_bonds_accepted": 0, "angle_from_the_leaving_atom": 113}, {"atoms": "Si3–O4", "group": "O(Si)", "length_ang": 1.641, "bond_order": 0.69, "charge": -1.01, "hydrogen_bonds_accepted": 1, "angle_from_the_leaving_atom": 110}, {"atoms": "Si3–O6", "group": "O(Si)", "length_ang": 1.617, "bond_order": 0.74, "charge": -1.01, "hydrogen_bonds_accepted": 0, "angle_from_the_leaving_atom": 109}]}, {"point": "saddle 1", "what": "Between the two ends of its descents, Si3–O16 forms.", "unstable_mode_per_cm": "99i", "that_mode_mostly_changes": ["Si3–O16"], "free_energy_at_25_C_kJ_per_mol": {"PBE0-D3(BJ)": 56.3, "r²SCAN-D4": 51.9, "LC-ωPBE-D3(BJ)": 56.6, "ωB97M-V in C-PCM": 49.4}, "energy_without_thermal_terms_by_ωB97M-V_kJ_per_mol": -17.7, "centre": "Si3", "centre's_charge": 1.9, "centre's_neighbours": [{"atoms": "Si3–O8", "group": "OH, which leaves", "length_ang": 1.667, "bond_order": 0.68, "charge": -0.84, "hydrogen_bonds_accepted": 2}, {"atoms": "Si3–O2", "group": "O(Si)", "length_ang": 1.633, "bond_order": 0.71, "charge": -1.01, "hydrogen_bonds_accepted": 0, "angle_from_the_leaving_atom": 116}, {"atoms": "Si3–O4", "group": "O(Si)", "length_ang": 1.625, "bond_order": 0.73, "charge": -1.0, "hydrogen_bonds_accepted": 0, "angle_from_the_leaving_atom": 117}, {"atoms": "Si3–O6", "group": "O(Si)", "length_ang": 1.668, "bond_order": 0.66, "charge": -1.02, "hydrogen_bonds_accepted": 0, "angle_from_the_leaving_atom": 99}, {"atoms": "Si3–O16", "group": "OH₂", "length_ang": 2.33, "bond_order": 0.19, "charge": -0.74, "hydrogen_bonds_accepted": 0, "angle_from_the_leaving_atom": 80}]}, {"point": "intermediate 1", "what": "an adduct", "molecules": "Si₄H₁₂O₅ + H₂PO₄⁻ + 3 H₂O", "free_energy_at_25_C_kJ_per_mol": {"PBE0-D3(BJ)": 50.7, "r²SCAN-D4": 46.4, "LC-ωPBE-D3(BJ)": 50.7, "ωB97M-V in C-PCM": 49.3}, "energy_without_thermal_terms_by_ωB97M-V_kJ_per_mol": -25.9, "centre": "Si3", "centre's_charge": 1.87, "centre's_neighbours": [{"atoms": "Si3–O8", "group": "OH, which leaves", "length_ang": 1.69, "bond_order": 0.66, "charge": -0.84, "hydrogen_bonds_accepted": 2}, {"atoms": "Si3–O2", "group": "O(Si)", "length_ang": 1.658, "bond_order": 0.69, "charge": -1.02, "hydrogen_bonds_accepted": 0, "angle_from_the_leaving_atom": 119}, {"atoms": "Si3–O4", "group": "O(Si)", "length_ang": 1.653, "bond_order": 0.69, "charge": -1.01, "hydrogen_bonds_accepted": 0, "angle_from_the_leaving_atom": 118}, {"atoms": "Si3–O6", "group": "O(Si)", "length_ang": 1.721, "bond_order": 0.59, "charge": -1.03, "hydrogen_bonds_accepted": 0, "angle_from_the_leaving_atom": 93}, {"atoms": "Si3–O16", "group": "OH₂", "length_ang": 1.921, "bond_order": 0.39, "charge": -0.71, "hydrogen_bonds_accepted": 0, "angle_from_the_leaving_atom": 86}]}, {"point": "saddle 2", "what": "Between the two ends of its descents, H34 moves from O16 to O14.", "unstable_mode_per_cm": "353i", "that_mode_mostly_changes": ["O16–H34", "O14–H34"], "free_energy_at_25_C_kJ_per_mol": {"PBE0-D3(BJ)": 52.6, "r²SCAN-D4": 46.7, "LC-ωPBE-D3(BJ)": 53.1, "ωB97M-V in C-PCM": 52.3}, "energy_without_thermal_terms_by_ωB97M-V_kJ_per_mol": -12.1, "centre": "Si3", "centre's_charge": 1.86, "centre's_neighbours": [{"atoms": "Si3–O8", "group": "OH, which leaves", "length_ang": 1.7, "bond_order": 0.64, "charge": -0.83, "hydrogen_bonds_accepted": 2}, {"atoms": "Si3–O2", "group": "O(Si)", "length_ang": 1.742, "bond_order": 0.56, "charge": -1.03, "hydrogen_bonds_accepted": 0, "angle_from_the_leaving_atom": 91}, {"atoms": "Si3–O4", "group": "O(Si)", "length_ang": 1.669, "bond_order": 0.67, "charge": -1.01, "hydrogen_bonds_accepted": 0, "angle_from_the_leaving_atom": 119}, {"atoms": "Si3–O6", "group": "O(Si)", "length_ang": 1.683, "bond_order": 0.66, "charge": -1.0, "hydrogen_bonds_accepted": 1, "angle_from_the_leaving_atom": 121}, {"atoms": "Si3–O16", "group": "OH", "length_ang": 1.818, "bond_order": 0.48, "charge": -0.79, "hydrogen_bonds_accepted": 1, "angle_from_the_leaving_atom": 86}], "other_changing_bonds": [{"atoms": "O14–H34", "length_ang": 1.139, "bond_order": 0.49}, {"atoms": "O16–H34", "length_ang": 1.275, "bond_order": 0.35}]}, {"point": "intermediate 2", "what": "an adduct", "molecules": "Si₄H₁₁O₅⁻ + H₃PO₄ + 3 H₂O", "free_energy_at_25_C_kJ_per_mol": {"PBE0-D3(BJ)": 53.3, "r²SCAN-D4": 48.3, "LC-ωPBE-D3(BJ)": 52.6, "ωB97M-V in C-PCM": 46.9}, "energy_without_thermal_terms_by_ωB97M-V_kJ_per_mol": -14.0, "centre": "Si3", "centre's_charge": 1.86, "centre's_neighbours": [{"atoms": "Si3–O8", "group": "OH, which leaves", "length_ang": 1.697, "bond_order": 0.65, "charge": -0.84, "hydrogen_bonds_accepted": 1}, {"atoms": "Si3–O2", "group": "O(Si)", "length_ang": 1.805, "bond_order": 0.49, "charge": -0.98, "hydrogen_bonds_accepted": 1, "angle_from_the_leaving_atom": 87}, {"atoms": "Si3–O4", "group": "O(Si)", "length_ang": 1.741, "bond_order": 0.56, "charge": -1.03, "hydrogen_bonds_accepted": 0, "angle_from_the_leaving_atom": 91}, {"atoms": "Si3–O6", "group": "O(Si)", "length_ang": 1.673, "bond_order": 0.65, "charge": -1.01, "hydrogen_bonds_accepted": 0, "angle_from_the_leaving_atom": 118}, {"atoms": "Si3–O16", "group": "OH", "length_ang": 1.688, "bond_order": 0.67, "charge": -0.87, "hydrogen_bonds_accepted": 1, "angle_from_the_leaving_atom": 122}]}, {"point": "saddle 3", "what": "Between the two ends of its descents, H31 moves from O13 to O8.", "unstable_mode_per_cm": "390i", "that_mode_mostly_changes": ["O8–H31", "O13–H31"], "free_energy_at_25_C_kJ_per_mol": {"PBE0-D3(BJ)": 53.0, "r²SCAN-D4": 47.3, "LC-ωPBE-D3(BJ)": 51.0, "ωB97M-V in C-PCM": 51.4}, "energy_without_thermal_terms_by_ωB97M-V_kJ_per_mol": -5.8, "note": "By ωB97M-V, with the thermal terms, it lies under a neighbouring minimum, and so is no barrier from that side.", "centre": "Si3", "centre's_charge": 1.85, "centre's_neighbours": [{"atoms": "Si3–O8", "group": "OH, which leaves", "length_ang": 1.786, "bond_order": 0.52, "charge": -0.81, "hydrogen_bonds_accepted": 1}, {"atoms": "Si3–O2", "group": "O(Si)", "length_ang": 1.754, "bond_order": 0.55, "charge": -1.03, "hydrogen_bonds_accepted": 0, "angle_from_the_leaving_atom": 176}, {"atoms": "Si3–O4", "group": "O(Si)", "length_ang": 1.687, "bond_order": 0.65, "charge": -1.0, "hydrogen_bonds_accepted": 1, "angle_from_the_leaving_atom": 89}, {"atoms": "Si3–O6", "group": "O(Si)", "length_ang": 1.672, "bond_order": 0.67, "charge": -1.01, "hydrogen_bonds_accepted": 0, "angle_from_the_leaving_atom": 93}, {"atoms": "Si3–O9", "group": "OH", "length_ang": 1.705, "bond_order": 0.64, "charge": -0.83, "hydrogen_bonds_accepted": 2, "angle_from_the_leaving_atom": 86}], "other_changing_bonds": [{"atoms": "O8–H31", "length_ang": 1.277, "bond_order": 0.35}, {"atoms": "O13–H31", "length_ang": 1.14, "bond_order": 0.49}]}, {"point": "intermediate 3", "what": "an adduct", "molecules": "Si₄H₁₂O₅ + H₂PO₄⁻ + 3 H₂O", "free_energy_at_25_C_kJ_per_mol": {"PBE0-D3(BJ)": 51.6, "r²SCAN-D4": 47.4, "LC-ωPBE-D3(BJ)": 51.7, "ωB97M-V in C-PCM": 50.2}, "energy_without_thermal_terms_by_ωB97M-V_kJ_per_mol": -25.8, "centre": "Si3", "centre's_charge": 1.87, "centre's_neighbours": [{"atoms": "Si3–O8", "group": "OH₂, which leaves", "length_ang": 1.917, "bond_order": 0.39, "charge": -0.71, "hydrogen_bonds_accepted": 0}, {"atoms": "Si3–O2", "group": "O(Si)", "length_ang": 1.721, "bond_order": 0.59, "charge": -1.03, "hydrogen_bonds_accepted": 0, "angle_from_the_leaving_atom": 178}, {"atoms": "Si3–O4", "group": "O(Si)", "length_ang": 1.658, "bond_order": 0.69, "charge": -1.02, "hydrogen_bonds_accepted": 0, "angle_from_the_leaving_atom": 84}, {"atoms": "Si3–O6", "group": "O(Si)", "length_ang": 1.653, "bond_order": 0.68, "charge": -1.01, "hydrogen_bonds_accepted": 0, "angle_from_the_leaving_atom": 88}, {"atoms": "Si3–O9", "group": "OH", "length_ang": 1.69, "bond_order": 0.66, "charge": -0.84, "hydrogen_bonds_accepted": 2, "angle_from_the_leaving_atom": 86}]}, {"point": "saddle 4", "what": "Between the two ends of its descents, Si3–O8 breaks.", "unstable_mode_per_cm": "101i", "that_mode_mostly_changes": ["Si3–O8"], "free_energy_at_25_C_kJ_per_mol": {"PBE0-D3(BJ)": 58.4, "r²SCAN-D4": 54.0, "LC-ωPBE-D3(BJ)": 58.8, "ωB97M-V in C-PCM": 51.5}, "energy_without_thermal_terms_by_ωB97M-V_kJ_per_mol": -17.4, "centre": "Si3", "centre's_charge": 1.9, "centre's_neighbours": [{"atoms": "Si3–O8", "group": "OH₂, which leaves", "length_ang": 2.341, "bond_order": 0.19, "charge": -0.74, "hydrogen_bonds_accepted": 0}, {"atoms": "Si3–O2", "group": "O(Si)", "length_ang": 1.667, "bond_order": 0.66, "charge": -1.02, "hydrogen_bonds_accepted": 0, "angle_from_the_leaving_atom": 178}, {"atoms": "Si3–O4", "group": "O(Si)", "length_ang": 1.632, "bond_order": 0.72, "charge": -1.01, "hydrogen_bonds_accepted": 0, "angle_from_the_leaving_atom": 78}, {"atoms": "Si3–O6", "group": "O(Si)", "length_ang": 1.626, "bond_order": 0.73, "charge": -1.0, "hydrogen_bonds_accepted": 0, "angle_from_the_leaving_atom": 81}, {"atoms": "Si3–O9", "group": "OH", "length_ang": 1.666, "bond_order": 0.69, "charge": -0.84, "hydrogen_bonds_accepted": 2, "angle_from_the_leaving_atom": 80}]}, {"point": "the products' complex", "molecules": "Si₄H₁₀O₄ + H₂PO₄⁻ + 4 H₂O", "free_energy_at_25_C_kJ_per_mol": {"PBE0-D3(BJ)": 15.8, "r²SCAN-D4": 15.6, "LC-ωPBE-D3(BJ)": 20.0, "ωB97M-V in C-PCM": 21.2}, "energy_without_thermal_terms_by_ωB97M-V_kJ_per_mol": -40.0, "centre": "Si3", "centre's_charge": 1.94, "centre's_neighbours": [{"atoms": "Si3–O8", "group": "OH₂, which leaves", "length_ang": 3.679, "bond_order": 0, "charge": -0.78, "hydrogen_bonds_accepted": 1}, {"atoms": "Si3–O2", "group": "O(Si)", "length_ang": 1.637, "bond_order": 0.7, "charge": -1.01, "hydrogen_bonds_accepted": 1}, {"atoms": "Si3–O4", "group": "O(Si)", "length_ang": 1.619, "bond_order": 0.73, "charge": -1.01, "hydrogen_bonds_accepted": 0}, {"atoms": "Si3–O6", "group": "O(Si)", "length_ang": 1.612, "bond_order": 0.75, "charge": -1.01, "hydrogen_bonds_accepted": 0}, {"atoms": "Si3–O16", "group": "OH", "length_ang": 1.622, "bond_order": 0.76, "charge": -0.89, "hydrogen_bonds_accepted": 1}]}], "barrier": {"at_25_C_kJ_per_mol": {"ωB97M-V": 56.1, "PBE0-D3(BJ)": 58.4, "LC-ωPBE-D3(BJ)": 58.8, "ωB97M-V in C-PCM": 52.3}, "range_over_the_methods_kJ_per_mol": 6.5, "that_range_as_percent_of_ωB97M-V's_barrier": 12, "by_ωB97M-V_it_runs": "from the separate reactants to saddle 2", "its_parts_by_ωB97M-V_kJ_per_mol": {"energy_in_a_vacuum": -97.3, "the_continuum": 85.2, "zero_point_energy": 3.7, "thermal_enthalpy": -5.2, "minus_T_times_entropy": 69.7}, "the_same_rise_by_the_structures'_B3LYP-D4_kJ_per_mol": 61.3}, "rates": [{"celsius": 25, "barrier_by_ωB97M-V_kJ_per_mol": 56.1, "log10_of_the_rate_per_second_with_1_mol_per_L_of_etchant": {"ωB97M-V": 3.0, "PBE0-D3(BJ)": 2.6, "r²SCAN-D4": 3.3, "LC-ωPBE-D3(BJ)": 2.5, "ωB97M-V in C-PCM": 3.6}, "log10_of_the_dilute_rate_constant_from_the_separate_reactants_by_ωB97M-V_L_per_mol_s": 3.0}, {"celsius": 80, "barrier_by_ωB97M-V_kJ_per_mol": 68.6, "log10_of_the_rate_per_second_with_1_mol_per_L_of_etchant": {"ωB97M-V": 2.7, "PBE0-D3(BJ)": 2.5, "r²SCAN-D4": 3.1, "LC-ωPBE-D3(BJ)": 2.4, "ωB97M-V in C-PCM": 3.3}}, {"celsius": 160, "barrier_by_ωB97M-V_kJ_per_mol": 86.7, "log10_of_the_rate_per_second_with_1_mol_per_L_of_etchant": {"ωB97M-V": 2.5, "PBE0-D3(BJ)": 2.4, "r²SCAN-D4": 3.0, "LC-ωPBE-D3(BJ)": 2.4, "ωB97M-V in C-PCM": 3.0}}], "other_saddles_or_held_points": {"about": "These are the structures' own B3LYP-D4 energies, with no thermal terms, above the reactants' complex. None is on the paths above.", "list": [{"between": ["the reactants' complex", "intermediate 2"], "is_a_saddle": true, "energy_kJ_per_mol": 65.1, "changing_bonds_ang": ["Si–O 1.88", "O–H 1.35", "O–H 1.11"]}, {"between": ["the products' complex", "intermediate 2"], "is_a_saddle": true, "energy_kJ_per_mol": 65.8, "changing_bonds_ang": ["Si–O 1.92", "O–H 1.22", "O–H 1.20"]}]}, "starts_in_the_search": 9620, "series": ["Si–OH, with OH or OSiH₃ on the centre, in which what changes is the number of OSiH₃ groups on the centre", "Si(OSiH₃)₃–OH with each etchant"], "structures_ang": {"the separate cluster": ["O -2.136 1.673 -0.412", "Si -0.853 0.694 -0.181", "O -0.679 -0.334 -1.424", "Si -0.400 -1.881 -1.924", "O -1.164 -0.119 1.180", "Si -0.639 -0.753 2.608", "O 0.509 1.562 -0.025", "Si 2.131 1.660 -0.311", "H -2.162 2.243 -1.194", "H -0.120 -2.741 -0.749", "H 0.766 -1.879 -2.837", "H -1.598 -2.378 -2.639", "H -0.802 -2.225 2.562", "H 0.788 -0.408 2.813", "H -1.459 -0.191 3.706", "H 2.403 2.894 -1.083", "H 2.575 0.473 -1.080", "H 2.839 1.712 0.989"], "the reactants' complex": ["Si 3.272 -2.249 0.342", "O 1.659 -2.269 0.680", "Si 0.290 -1.472 1.013", "O -0.623 -1.414 -0.349", "Si -0.594 -1.838 -1.956", "O -0.513 -2.294 2.150", "Si -1.890 -2.458 3.043", "O 0.560 0.033 1.550", "O 1.917 2.968 -3.520", "O -0.757 3.549 0.743", "P -0.239 2.907 -0.625", "O 0.730 1.785 -0.303", "O -1.540 2.304 -1.336", "O 0.274 4.006 -1.501", "O -2.761 0.399 0.118", "O 2.280 0.492 -2.089", "O -1.633 1.619 2.370", "H 3.475 -2.647 -1.069", "H 3.819 -0.890 0.568", "H 3.946 -3.218 1.237", "H 0.676 -2.530 -2.269", "H -0.734 -0.609 -2.766", "H -1.742 -2.739 -2.210", "H -1.858 -3.794 3.680", "H -3.075 -2.344 2.160", "H -1.939 -1.404 4.083", "H -0.842 1.041 2.347", "H 2.117 2.088 -3.136", "H 1.341 3.385 -2.839", "H 0.646 0.757 0.842", "H -2.015 1.594 -0.822", "H -2.170 -0.368 -0.023", "H -3.653 0.100 -0.114", "H 3.171 0.511 -1.709", "H 1.709 0.937 -1.411", "H -2.224 1.193 1.712", "H -1.082 2.868 1.409"], "saddle 1": ["Si -2.776 1.711 1.675", "O -1.418 0.843 1.323", "Si -1.084 -0.696 0.891", "O -0.142 -1.571 1.886", "Si 1.363 -1.627 2.558", "O -2.562 -1.431 1.134", "Si -3.208 -2.521 2.178", "O -0.919 -0.970 -0.744", "O 3.217 2.434 -1.542", "O 3.316 -1.777 -3.368", "P 2.286 -1.016 -2.604", "O 1.532 -0.040 -3.626", "O 1.168 -2.064 -2.115", "O 2.736 -0.213 -1.398", "O -0.484 1.234 -2.462", "O 0.946 0.380 0.508", "O 0.716 2.916 -0.632", "H -2.347 3.107 1.920", "H -3.724 1.673 0.536", "H -3.439 1.173 2.887", "H 1.343 -2.780 3.491", "H 1.658 -0.397 3.327", "H 2.405 -1.862 1.533", "H -4.667 -2.580 1.923", "H -2.621 -3.868 1.968", "H -2.974 -2.110 3.585", "H -1.666 -1.471 -1.112", "H 3.348 2.676 -2.471", "H 3.087 1.448 -1.548", "H 0.793 0.500 -3.206", "H 0.450 -1.659 -1.566", "H -0.134 1.929 -1.858", "H -0.728 0.500 -1.859", "H 1.586 0.083 -0.190", "H 0.764 1.316 0.281", "H 0.528 3.820 -0.340", "H 1.651 2.908 -0.965"], "intermediate 1": ["Si -2.904 1.545 1.865", "O -1.455 1.019 1.281", "Si -0.940 -0.465 0.751", "O -0.030 -1.449 1.718", "Si 1.393 -1.481 2.540", "O -2.422 -1.264 1.105", "Si -2.815 -2.461 2.147", "O -1.029 -0.828 -0.896", "O 3.195 2.291 -1.555", "O 3.247 -1.887 -3.239", "P 2.159 -1.096 -2.598", "O 1.575 -0.077 -3.684", "O 0.948 -2.093 -2.255", "O 2.496 -0.323 -1.331", "O -0.515 1.234 -2.728", "O 0.682 0.470 0.320", "O 0.670 2.882 -0.819", "H -2.734 2.986 2.171", "H -3.983 1.393 0.859", "H -3.284 0.835 3.109", "H 1.338 -2.640 3.462", "H 1.577 -0.238 3.329", "H 2.540 -1.651 1.617", "H -4.289 -2.635 2.098", "H -2.181 -3.753 1.776", "H -2.433 -2.137 3.546", "H -1.833 -1.329 -1.108", "H 3.022 1.316 -1.485", "H 3.892 2.472 -0.906", "H 0.801 0.474 -3.347", "H 0.217 -1.657 -1.742", "H -0.183 1.942 -2.134", "H -0.804 0.528 -2.109", "H 1.370 0.074 -0.315", "H 0.569 1.412 0.020", "H 0.508 3.742 -0.403", "H 1.634 2.849 -1.059"], "saddle 2": ["Si -3.077 -2.433 1.517", "O -2.374 -1.231 0.663", "Si -0.764 -0.565 0.686", "O -0.318 -1.530 1.973", "Si 1.109 -1.890 2.707", "O -1.355 0.985 0.969", "Si -2.902 1.466 1.318", "O -0.475 -1.105 -0.899", "O 2.598 2.989 -0.716", "O 4.107 -1.006 -2.711", "P 2.769 -0.557 -2.264", "O 2.122 0.382 -3.361", "O 1.795 -1.797 -2.075", "O 2.764 0.216 -0.915", "O -0.306 1.053 -2.743", "O 0.903 0.157 0.617", "O -0.180 2.956 -0.779", "H -4.479 -2.559 1.040", "H -2.402 -3.741 1.310", "H -3.118 -2.155 2.976", "H 0.812 -2.934 3.719", "H 1.687 -0.712 3.400", "H 2.100 -2.429 1.744", "H -2.806 2.916 1.618", "H -3.817 1.286 0.167", "H -3.444 0.773 2.510", "H -1.202 -1.659 -1.224", "H 2.772 2.034 -0.872", "H 2.945 3.439 -1.501", "H 1.177 0.701 -3.144", "H 0.925 -1.576 -1.625", "H -0.283 1.813 -2.107", "H -0.488 0.281 -2.166", "H 1.858 0.147 -0.226", "H 1.011 0.942 1.174", "H -0.467 2.335 -0.080", "H 0.802 3.008 -0.697"], "intermediate 2": ["Si 0.155 2.247 2.432", "O -0.033 1.280 1.110", "Si 1.065 -0.052 0.583", "O 2.064 -1.379 0.063", "Si 2.985 -1.755 -1.224", "O 2.145 0.417 1.771", "Si 3.543 -0.229 2.346", "O -0.178 -1.130 1.004", "O -1.959 -2.145 -1.656", "O -3.781 -0.687 -0.558", "P -3.358 0.268 0.617", "O -2.307 1.273 -0.002", "O -2.574 -0.567 1.695", "O -4.553 0.925 1.191", "O -0.424 -0.403 -2.991", "O 1.150 0.644 -0.953", "O -2.241 1.675 -2.772", "H -1.071 3.086 2.500", "H 1.323 3.152 2.315", "H 0.251 1.478 3.697", "H 2.165 -2.066 -2.426", "H 3.933 -0.668 -1.587", "H 3.783 -2.964 -0.890", "H 4.002 0.659 3.442", "H 4.599 -0.283 1.306", "H 3.332 -1.592 2.895", "H 0.016 -2.050 0.773", "H -3.047 -1.254 -0.990", "H -2.356 -2.748 -2.303", "H -1.373 1.308 0.448", "H -1.618 -0.827 1.440", "H -1.363 -1.541 -2.183", "H -1.056 0.354 -3.029", "H 0.722 1.512 -0.999", "H 0.230 -0.116 -2.316", "H -2.294 1.622 -1.793", "H -1.878 2.554 -2.957"], "saddle 3": ["Si -1.689 -0.368 3.498", "O -0.985 0.477 2.291", "Si -0.257 -0.053 0.786", "O 1.168 0.772 1.157", "Si 1.596 1.507 2.579", "O -0.410 -1.655 1.237", "Si -0.299 -3.123 0.510", "O 0.452 -0.480 -0.796", "O -1.499 0.711 -0.098", "O -1.270 1.124 -3.952", "P -1.706 -0.335 -3.508", "O -2.374 -1.022 -4.640", "O -0.462 -1.068 -2.953", "O -2.720 -0.153 -2.295", "O 3.068 -1.264 -0.811", "O 2.174 2.109 -1.121", "O -0.435 2.553 -1.940", "H -2.191 0.613 4.496", "H -2.850 -1.171 3.028", "H -0.746 -1.279 4.198", "H 0.786 2.716 2.858", "H 3.007 1.929 2.389", "H 1.538 0.578 3.730", "H 1.087 -3.408 0.059", "H -0.688 -4.138 1.518", "H -1.216 -3.223 -0.652", "H 1.402 -0.747 -0.781", "H -2.288 0.157 -1.445", "H -2.160 1.111 0.487", "H -0.887 1.699 -3.204", "H -0.060 -0.781 -1.926", "H 3.614 -0.651 -0.294", "H 3.115 -2.103 -0.327", "H 2.617 2.894 -0.766", "H 1.899 1.594 -0.330", "H -0.858 2.010 -1.238", "H 0.529 2.469 -1.745"], "intermediate 3": ["Si -2.037 -0.481 3.748", "O -1.177 0.392 2.665", "Si -0.302 -0.037 1.246", "O 1.160 0.483 1.832", "Si 1.577 1.197 3.260", "O -0.732 -1.632 1.307", "Si -0.240 -3.127 0.838", "O 0.698 -0.452 -0.337", "O -1.217 0.985 0.258", "O -1.112 1.323 -3.617", "P -1.545 -0.150 -3.171", "O -2.315 -0.769 -4.286", "O -0.315 -0.888 -2.664", "O -2.539 0.058 -1.927", "O 2.121 -0.211 -3.657", "O 2.481 1.224 -1.402", "O 0.075 2.605 -1.626", "H -2.474 0.443 4.825", "H -3.247 -1.090 3.136", "H -1.228 -1.564 4.364", "H 3.042 1.416 3.203", "H 1.270 0.324 4.418", "H 0.903 2.506 3.433", "H -0.493 -3.344 -0.606", "H 1.205 -3.318 1.117", "H -1.023 -4.112 1.621", "H 1.428 0.183 -0.571", "H -2.080 0.386 -1.110", "H -1.888 1.466 0.767", "H -0.619 1.834 -2.901", "H 0.227 -0.644 -1.218", "H 2.646 -1.021 -3.741", "H 1.222 -0.512 -3.361", "H 2.532 0.725 -2.261", "H 3.390 1.401 -1.119", "H -0.392 2.129 -0.904", "H 0.998 2.274 -1.559"], "saddle 4": ["Si -1.389 -0.123 4.381", "O -0.665 0.490 3.039", "Si -0.226 -0.073 1.532", "O 1.401 0.016 1.618", "Si 2.507 0.495 2.746", "O -0.907 -1.549 1.546", "Si -0.911 -3.004 0.771", "O 0.427 -0.812 -0.591", "O -0.966 1.081 0.584", "O -1.388 1.942 -3.177", "P -2.080 0.525 -2.907", "O -3.186 0.353 -3.894", "O -1.006 -0.544 -2.843", "O -2.744 0.649 -1.447", "O 1.336 -0.251 -4.140", "O 2.467 0.634 -1.848", "O 0.480 2.488 -1.385", "H -1.328 0.915 5.438", "H -2.808 -0.461 4.110", "H -0.685 -1.342 4.853", "H 3.848 0.234 2.177", "H 2.338 -0.278 4.001", "H 2.360 1.941 3.034", "H -1.544 -2.904 -0.563", "H 0.458 -3.557 0.656", "H -1.724 -3.910 1.618", "H 1.257 -0.363 -0.854", "H -2.085 0.745 -0.715", "H -1.435 1.748 1.113", "H -0.637 2.158 -2.540", "H -0.163 -0.714 -1.383", "H 1.606 -1.131 -4.442", "H 0.444 -0.382 -3.718", "H 2.214 0.294 -2.745", "H 3.432 0.718 -1.839", "H 0.031 2.048 -0.633", "H 1.270 1.924 -1.552"], "the products' complex": ["Si -2.420 1.954 1.882", "O -1.547 0.731 1.168", "Si -0.356 -0.323 1.555", "O 0.081 -0.026 3.085", "Si 1.234 0.357 4.199", "O -0.900 -1.835 1.425", "Si -2.023 -2.933 0.924", "O -2.083 0.347 -1.624", "O 1.806 2.021 -0.531", "O 0.959 -3.117 -3.500", "P 0.644 -1.910 -2.677", "O 1.075 -0.556 -3.210", "O -0.931 -1.895 -2.409", "O 1.323 -2.139 -1.240", "O -0.077 1.838 -2.674", "O 0.891 -0.178 0.526", "O 3.300 0.649 -2.290", "H -3.288 2.526 0.831", "H -3.238 1.402 2.986", "H -1.494 2.983 2.407", "H 2.495 0.721 3.510", "H 1.458 -0.813 5.079", "H 0.746 1.502 5.000", "H -1.347 -3.971 0.118", "H -2.635 -3.553 2.123", "H -3.069 -2.256 0.124", "H -1.435 1.002 -1.991", "H 2.477 1.626 -1.153", "H 2.279 2.664 0.018", "H 0.348 0.978 -2.923", "H -1.330 -1.036 -2.066", "H 0.460 2.141 -1.916", "H -2.018 0.463 -0.657", "H 1.183 -1.392 -0.598", "H 1.227 0.713 0.202", "H 2.523 0.163 -2.678", "H 3.681 1.150 -3.026"]}, "run_times": ["search by a learned potential (OrbMol-v2) plus a model of solvation (37 atoms): 872 s on 32 vCPUs (Intel Xeon).", "convergence of saddles, with the descents to their ends, by B3LYP-D4 in C-PCM water, in PySCF, 6 runs (37 atoms): 794 to 1,744 s each on 16 vCPUs (AMD EPYC).", "relaxation of the lowest candidates by B3LYP-D4 in C-PCM water, in PySCF, 5 runs (37 atoms): 934 to 1,531 s each on 16 vCPUs (AMD EPYC, Intel Xeon).", "vibrations by B3LYP-D4 in C-PCM water, in PySCF, 18 runs (37 atoms): 686 to 1,558 s each on 32 vCPUs (AMD EPYC, Intel Xeon).", "def2-TZVPD single points in PySCF, in four functionals in SMD water, and in ωB97M-V also in C-PCM and a vacuum, 10 runs (37 atoms): 705 to 1,528 s each on 16 vCPUs (AMD EPYC, Intel Xeon).", "search by a learned potential (OrbMol-v2) plus a model of solvation, 2 runs (18 to 19 atoms): 213 to 856 s each on 16 vCPUs (AMD EPYC).", "relaxation of the lowest candidates by B3LYP-D4 in C-PCM water, in PySCF, 2 runs (18 to 19 atoms): 188 to 395 s each on 8 vCPUs (AMD EPYC).", "vibrations by B3LYP-D4 in C-PCM water, in PySCF, 2 runs (18 to 19 atoms): 264 to 315 s each on 16 vCPUs (AMD EPYC).", "search by a learned potential (OrbMol-v2) plus a model of solvation (3 atoms): 10 s on 4 vCPUs (AMD EPYC).", "relaxation of the lowest candidates by B3LYP-D4 in C-PCM water, in PySCF (3 atoms): 17 s on 4 vCPUs (AMD EPYC).", "vibrations by B3LYP-D4 in C-PCM water, in PySCF (3 atoms): 7 s on 4 vCPUs (AMD EPYC).", "def2-TZVPD single points in PySCF, in four functionals in SMD water, and in ωB97M-V also in C-PCM and a vacuum, 3 runs (3 to 19 atoms): 18 to 377 s each on 4 vCPUs (AMD EPYC)."]}